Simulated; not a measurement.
{"title": "C dissolved in OsAl, between its sites and at its vacancies", "series": ["C in intermetallic compounds, at vacancies", "C in intermetallic compounds, between the sites", "Light impurities in OsAl, at Al vacancies", "Light impurities in OsAl, at Os vacancies", "Light impurities in OsAl, between the sites"], "method": "Plane-wave PAW DFT in VASP 6.6.1, in a neutral periodic cell of the ideal crystal, of fixed size, with no spin–orbit coupling. The supercells have no spin, though PBEsol tested the guest's main structures for a moment. The learned potentials PET-MAD-S 1.6 and PET-OMat-S 1.0 proposed structures and shaped the optimiser's steps, and give none of the values. r²SCAN relaxed them with quicker settings: a coarse 2×2×2 k-mesh, a smearing of 0.2 eV, a cutoff of 400 eV, and softer PAW datasets, some with fewer semicore shells. Those also gave the guest's force constants, by central differences with the host held still. Its final energies are single points at 500 eV, with the recommended or harder datasets, on a 5×5×5 mesh in the coarse mesh's density (Harris's energy), extrapolated from a smearing of 0.1 eV to none. For those each structure was given any symmetry that it had within 0.1 Å, and stretched to those datasets' lattice, which was relaxed at 800 eV. r²SCAN+rVV10, PBEsol and RPBE gave single points at those structures on the coarse mesh, stretched to each one's own lattice (for r²SCAN+rVV10 only to first order, by the pressure), and take r²SCAN's correction for the mesh and its force constants. Each relaxed its own gases and elements.", "search": "Each potential relaxed the guest from starts all over the crystal and within 2.8 Å of each vacancy, and shook the lowest forms. Forms with a neighbour of another element in the vacancy, and the guest at that neighbour's site, were also sought. r²SCAN screened the unlike low ones by single points, and relaxed the likeliest. A lower form can be missed, and the guest meets no other defect or guest. Twenty random cases were searched again, harder and from another seed but with the same potentials. They gave no lower interstitial, and one trap that was 0.04 eV lower. ", "definitions": "A solution energy is that of putting one guest atom in the crystal, in the lowest form found, and is positive where that costs energy. It's static unless it has the zero-point energies, of the guest and the gas alone. At a vacancy the guest may take the empty site or lie beside it, and the removed atom joins its own pure element (face-centred cubic Al; hexagonal close-packed Os), so those energies are lower in a crystal that is poor in that element, and the sites are not for one equilibrium. A binding energy is that gained when an interstitial guest meets a vacancy that is already there. A solubility is the guests per host atom in equilibrium with 1 bar of each named gas, for an ideal gas and guests that don't meet. Above about −2 it only says how far the guest's activity must fall for the solution to be dilute, and any compound that the guest forms with the host would cap it. Values at a temperature count the guest's own harmonic vibrations and its equivalent places, but not the host's vibrations, expansion, melting or changes of phase, which can be worth a decade or two. A relaxation volume is the defect's swelling of the crystal at a fixed shape: the rise in the cell's pressure times its volume, over the bulk modulus for an even scaling of the perfect crystal. A free crystal's can differ much where the crystal is anisotropic or its atoms shift under pressure, and a small one even in sign. The strain energy is roughly what the even swelling would release, and hasn't been taken off.", "known_errors": "We found no sound measurement for this sort of guest and host, so these values are unchecked. In tests, a still finer mesh moved solution and binding energies by up to 0.07 eV (6%) in eight cases, harder datasets at 600 eV by up to 0.04 eV (1%) in six, and a self-consistent density moved five solution energies by up to 0.03 eV (1%). Seventeen metals' vacancies were within 3% of a second program's. The fine mesh's own correction can be 0.6 eV (20 to 60%), so the other methods, which borrow it, aren't wholly independent. The cell's size wasn't tested. Relaxation volumes come from the coarse mesh, and were up to 12% off for five interstitials, and probably about 20% for copper's vacancy, though one doubtful test gave 50%.", "host": {"name": "OsAl", "structure": "CsCl type", "space_group": "Pm-3m (221)", "r²SCAN lattice constants, Å": [2.998, 2.998, 2.998], "r²SCAN bulk modulus, under a uniform stretch with no relaxation, GPa": 260, "supercell": "108 sites, about 13 Å or more from their images", "formation energy, eV per atom": {"r²SCAN": -0.48, "r²SCAN+rVV10": -0.46, "PBEsol": -0.37, "RPBE": -0.39}, "r²SCAN mean Bader charges, e": {"Os": -2.2, "Al": 2.2}}, "forms": {"as an interstitial": {"solution energy, eV": {"from diamond": {"static": {"r²SCAN": 1.57, "r²SCAN+rVV10": 1.58, "PBEsol": 1.57, "RPBE": 1.54}}, "from CH₄, leaving H₂": {"static": {"r²SCAN": 2.91, "r²SCAN+rVV10": 2.8, "PBEsol": 2.87, "RPBE": 2.99}, "with zero-point energies": {"r²SCAN": 2.37, "r²SCAN+rVV10": 2.25, "PBEsol": 2.34, "RPBE": 2.46}}}, "agreement": "r²SCAN, r²SCAN+rVV10, PBEsol and RPBE put the static solution energy from diamond from 1.54 to 1.58 eV, a spread of 3% of r²SCAN's value.", "log₁₀ of the solubility in this form": {"under CH₄ and H₂": {"100 °C": {"r²SCAN": -28.8, "r²SCAN+rVV10": -27.2, "PBEsol": -28.3, "RPBE": -30.1}, "400 °C": {"r²SCAN": -13.6, "r²SCAN+rVV10": -12.7, "PBEsol": -13.4, "RPBE": -14.3}, "800 °C": {"r²SCAN": -6.3, "r²SCAN+rVV10": -5.8, "PBEsol": -6.2, "RPBE": -6.8}}}, "r²SCAN's lowest form": {"form": "The guest lies 1.5 Å from the nearest site, which is one of Al.", "guest's nearest atoms' distances, Å": {"Al": [1.92, 1.92], "Os": [2.06, 2.06, 2.06, 2.06]}, "guest's Bader charge, e": -1.54, "guest's Bader volume, Å³": 9.3, "quanta of the guest's vibrations, meV": [70, 70, 106], "relaxation volume, Å³": 7.7, "strain energy of the fixed cell, eV": 0.03, "atoms around the guest (x y z from it, Å)": "Al 0.00 1.92 0.00; Al 0.00 -1.92 0.00; Os -1.46 0.00 1.46; Os 1.46 0.00 -1.46; Os -1.46 0.00 -1.46; Os 1.46 0.00 1.46; Al 0.00 -1.53 3.00; Al -3.00 -1.53 0.00; Al 0.00 1.53 -3.00; Al 3.00 1.53 0.00; Al 0.00 -1.53 -3.00; Al 3.00 -1.53 0.00; Al 0.00 1.53 3.00; Al -3.00 1.53 0.00"}}, "at the Al vacancy": {"lone vacancy's formation energy, eV": {"r²SCAN": 3.21, "r²SCAN+rVV10": 3.31, "PBEsol": 3.08, "RPBE": 2.86}, "solution energy, with the making of the vacancy, eV": {"from diamond": {"static": {"r²SCAN": 4.06, "r²SCAN+rVV10": 4.1, "PBEsol": 3.9, "RPBE": 3.7}}, "from CH₄, leaving H₂": {"static": {"r²SCAN": 5.41, "r²SCAN+rVV10": 5.32, "PBEsol": 5.19, "RPBE": 5.15}, "with zero-point energies": {"r²SCAN": 4.84, "r²SCAN+rVV10": 4.76, "PBEsol": 4.64, "RPBE": 4.61}}}, "binding energy, eV": {"static": {"r²SCAN": 0.72, "r²SCAN+rVV10": 0.78, "PBEsol": 0.75, "RPBE": 0.69}, "with zero-point energies": {"r²SCAN": 0.74, "r²SCAN+rVV10": 0.8, "PBEsol": 0.77, "RPBE": 0.71}}, "agreement": "r²SCAN, r²SCAN+rVV10, PBEsol and RPBE put the static binding energy from 0.69 to 0.78 eV, a spread of 13% of r²SCAN's value.", "log₁₀ of the vacancies per host atom that would trap half of the guests": {"100 °C": {"r²SCAN": -9.7, "r²SCAN+rVV10": -10.5, "PBEsol": -10.2, "RPBE": -9.4}, "400 °C": {"r²SCAN": -5.3, "r²SCAN+rVV10": -5.8, "PBEsol": -5.6, "RPBE": -5.1}, "800 °C": {"r²SCAN": -3.3, "r²SCAN+rVV10": -3.6, "PBEsol": -3.5, "RPBE": -3.2}}, "the lone vacancy, in r²SCAN": "Its lowest form found isn't the plain one. Site with no atom of its own within 0.7 Å: Os (2.6 Å from the emptied site). An atom of Os (0.3 Å from the emptied site) stands on a site of Al.", "in r²SCAN": {"form": "The guest lies 1.2 Å from the nearest site, which is one of Al. Site with no atom of its own within 0.7 Å: Al (1.2 Å from the guest).", "guest's nearest atoms' distances, Å": {"Os": [2.04, 2.04, 2.04, 2.04], "Al": [2.08]}, "guest's Bader charge, e": -0.95, "guest's Bader volume, Å³": 9.1, "quanta of the guest's vibrations, meV": [64, 70, 70], "relaxation volume, Å³": -1.7, "strain energy of the fixed cell, eV": 0.0, "atoms around the guest (x y z from it, Å)": "Os 1.43 -0.25 -1.43; Os -1.43 -0.25 -1.43; Os 1.43 -0.25 1.43; Os -1.43 -0.25 1.43; Al 0.00 -2.08 0.00; Al 0.00 1.23 3.02; Al -3.02 1.23 0.00; Al 0.00 1.23 -3.02; Al 3.02 1.23 0.00; Os -1.45 2.71 -1.45; Os 1.45 2.71 1.45; Os -1.45 2.71 1.45; Os 1.45 2.71 -1.45"}}, "at the Os vacancy": {"lone vacancy's formation energy, eV": {"r²SCAN": 1.54, "r²SCAN+rVV10": 1.63, "PBEsol": 1.43, "RPBE": 1.3}, "solution energy, with the making of the vacancy, eV": {"from diamond": {"static": {"r²SCAN": 2.84, "r²SCAN+rVV10": 2.96, "PBEsol": 2.85, "RPBE": 2.59}}, "from CH₄, leaving H₂": {"static": {"r²SCAN": 4.18, "r²SCAN+rVV10": 4.18, "PBEsol": 4.14, "RPBE": 4.03}, "with zero-point energies": {"r²SCAN": 3.64, "r²SCAN+rVV10": 3.64, "PBEsol": 3.62, "RPBE": 3.52}}}, "binding energy, eV": {"static": {"r²SCAN": 0.27, "r²SCAN+rVV10": 0.25, "PBEsol": 0.15, "RPBE": 0.25}, "with zero-point energies": {"r²SCAN": 0.26, "r²SCAN+rVV10": 0.24, "PBEsol": 0.15, "RPBE": 0.25}}, "agreement": "r²SCAN, r²SCAN+rVV10, PBEsol and RPBE put the static binding energy from 0.15 to 0.27 eV, a spread of 44% of r²SCAN's value.", "log₁₀ of the vacancies per host atom that would trap half of the guests": {"100 °C": {"r²SCAN": -4.4, "r²SCAN+rVV10": -4.2, "PBEsol": -2.9, "RPBE": -4.2}, "400 °C": {"r²SCAN": -2.8, "r²SCAN+rVV10": -2.7, "PBEsol": -2.0, "RPBE": -2.7}, "800 °C": {"r²SCAN": -2.1, "r²SCAN+rVV10": -2.0, "PBEsol": -1.6, "RPBE": -2.0}}, "in r²SCAN": {"form": "The guest lies 1.5 Å from the nearest site, which is one of Al. Site with no atom of its own within 0.7 Å: Os (2.2 Å from the guest).", "guest's nearest atoms' distances, Å": {"Al": [1.92, 1.92], "Os": [1.97, 1.97, 2.02]}, "guest's Bader charge, e": -1.48, "guest's Bader volume, Å³": 10.8, "quanta of the guest's vibrations, meV": [59, 94, 107], "relaxation volume, Å³": 6.6, "strain energy of the fixed cell, eV": 0.02, "atoms around the guest (x y z from it, Å)": "Al 0.13 -1.91 0.13; Al 0.13 1.91 0.13; Os -1.29 0.00 1.49; Os 1.49 0.00 -1.29; Os -1.43 0.00 -1.43; Al -2.91 1.54 0.08; Al -2.91 -1.54 0.08; Al 0.08 1.54 -2.91; Al 0.08 -1.54 -2.91; Al 0.11 1.52 3.06; Al 0.11 -1.52 3.06; Al 3.06 1.52 0.11; Al 3.06 -1.52 0.11"}}}, "run_times": ["a perfect crystal, relaxed in r²SCAN in VASP, 5 runs (1 to 2 atoms): 27 to 137 s each on 32 vCPUs (AMD EPYC).", "a perfect crystal, relaxed in PBEsol in VASP, 4 runs (1 to 2 atoms): 27 to 79 s each on 32 vCPUs (AMD EPYC).", "a perfect crystal, relaxed in RPBE in VASP, 4 runs (1 to 2 atoms): 27 to 114 s each on 32 vCPUs (AMD EPYC, Intel Xeon).", "a perfect crystal, relaxed in r²SCAN+rVV10 in VASP, 4 runs (1 to 2 atoms): 52 to 134 s each on 32 vCPUs (AMD EPYC, Intel Xeon).", "a reference gas, relaxed in r²SCAN in VASP, with its vibrations, 2 runs (2 to 5 atoms): 197 to 443 s each on 16 vCPUs (AMD EPYC).", "a reference gas, relaxed in PBEsol in VASP, with its vibrations, 2 runs (2 to 5 atoms): 195 to 223 s each on 16 vCPUs (AMD EPYC).", "a reference gas, relaxed in RPBE in VASP, with its vibrations, 2 runs (2 to 5 atoms): 90 to 269 s each on 16 vCPUs (AMD EPYC, Intel Xeon).", "a reference gas, relaxed in r²SCAN+rVV10 in VASP, with its vibrations, 2 runs (2 to 5 atoms): 550 to 2,214 s each on 16 vCPUs (AMD EPYC).", "single points in r²SCAN and r²SCAN+rVV10 in VASP, with Bader charges by critic2, and r²SCAN's levels on the fine mesh, 7 runs (107 to 109 atoms): 2,304 to 5,317 s each on 32 vCPUs (AMD EPYC, Intel Xeon).", "a PBEsol single point in VASP, on the coarse mesh, 7 runs (107 to 109 atoms): 424 to 767 s each on 16 vCPUs (AMD EPYC, Intel Xeon).", "a RPBE single point in VASP, on the coarse mesh, 7 runs (107 to 109 atoms): 427 to 997 s each on 16 vCPUs (AMD EPYC, Intel Xeon).", "a search for forms and paths with the learned potential PET-MAD-S 1.6, which only proposes structures (109 atoms): 612 s on 8 vCPUs (AMD EPYC).", "a search for forms and paths with the learned potential PET-OMat-S 1.0, which only proposes structures (109 atoms): 802 s on 8 vCPUs (AMD EPYC).", "the choice of the next runs, with any further paths from the learned potential PET-MAD-S 1.6, 3 runs: 1 to 2 s each on 4 vCPUs (AMD EPYC).", "a r²SCAN single point in VASP, to screen a proposed structure, 16 runs (107 to 109 atoms): 299 to 1,585 s each on 16 vCPUs (AMD EPYC, Intel Xeon).", "a r²SCAN relaxation in VASP, with the guest's force constants, 3 runs (108 to 109 atoms): 1,370 to 2,011 s each on 32 vCPUs (AMD EPYC).", "a r²SCAN search for a saddle in VASP, with the guest's force constants and a descent to its ends (109 atoms): 3,289 s on 32 vCPUs (AMD EPYC).", "PBEsol single points in VASP, with and without spin, 4 runs (108 to 109 atoms): 1,111 to 2,078 s each on 16 vCPUs (AMD EPYC, Intel Xeon).", "a search for single sites' forms with the learned potential PET-MAD-S 1.6, which only proposes structures, 2 runs (107 atoms): 229 to 394 s each on 4 vCPUs (AMD EPYC).", "a search for single sites' forms with the learned potential PET-OMat-S 1.0, which only proposes structures, 2 runs (107 atoms): 161 to 229 s each on 4 vCPUs (AMD EPYC).", "a r²SCAN relaxation in VASP, 2 runs (107 atoms): 870 to 976 s each on 32 vCPUs (AMD EPYC).", "a search for the guest's forms at a vacancy with the learned potential PET-MAD-S 1.6, which only proposes structures, 4 runs (108 atoms): 163 to 239 s each on 8 vCPUs (AMD EPYC, Intel Xeon).", "a search for the guest's forms at a vacancy with the learned potential PET-OMat-S 1.0, which only proposes structures, 2 runs (108 atoms): 134 to 160 s each on 8 vCPUs (Intel Xeon)."]}